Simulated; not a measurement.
{"material": "Fm-3m CaO(100) on P-4m2 Ga₂AsP(001) [zincblende (100)]", "family": "junctions of semiconductors and insulators", "design": {"substrate": "Ga2AsP", "film": "CaO", "fit": 1}, "method": "One abrupt interface between two stoichiometric slabs in vacuum, at 0 K, with the film strained to the substrate. Indices are on the axes of each space group's standard setting. Each crystal was relaxed beforehand in r²SCAN+rVV10 in VASP. The learned potential PET-MAD ranked its faces and endings, and with D3 chose the arrangement, and but for magnetic metals and some other magnets set the film's thinning and inner displacements and each slab's far face, which DFT holds as they are. r²SCAN+rVV10 in our DFT code (PAW, 480 eV, dipole correction) relaxed up to 6 Å on each side of the interface, and the same atoms of each slab alone, for up to three pairs of endings. The values are those of the pair with the highest work of separation less the cost of its two cuts, which is the potential's less what the bare slabs gain in DFT. Band edges are those of the unstrained bulk crystals in HSE06, plus any spin–orbit shift from r²SCAN in VASP, lined up by the atoms' potentials in each slab's middle, and followed to the interface along any field there.", "check_against_measurements": {"summary": "The valence offsets were compared with published measurements on 103 pairs, whatever face was measured, and the conduction offsets on 40, many of them derived from measured gaps. They were 0.91 and 0.93 eV off (root mean square). Half of the valence offsets were within 0.38 eV, but 19 missed by over 1 eV, and the worst by 3.9 eV. Sorted afterwards, those with a face that is said to be made neutral by a partly filled plane, or with a warning of a field, did no better than predicting no change, and those with a gap of over 6 eV were about 1.2 eV off. The work and the dipole are unchecked. About a fifth of the library was added after this comparison: most of its magnets, ordered alloys and semimetals, every crystal of over 24 atoms, and those with Pr, Nd or a noble gas.", "properties": {"valence offset": {"bar": "missed, with a mean error in a change of 0.92 eV, against a bar of 0.35 and 1.76 for predicting no change", "least_change_taken_as_resolved": "0.95 eV"}, "conduction offset": {"bar": "missed, with a mean error in a change of 0.70 eV, against a bar of 0.35 and 1.42 for predicting no change", "least_change_taken_as_resolved": "0.95 eV"}}}, "warnings": ["Under this face, Ga₂AsP's ordered cell has planes with unlike shares of As and P, where a random alloy's are alike. So its bare levels and the values belong to this ordering and ending, and needn't be the alloy's.", "Ga₂AsP is a small ordered cell, which stands for a crystal whose mixed atoms are usually disordered. Its gap and band edges may differ from a random one's by a few tenths of an eV.", "Nothing tests how far the two crystals would react in time, or whether this interface could be grown. Other faces, endings or oxygen contents can give very different values."], "caution": "Some of these results are doubtful; see the notes after them.", "substrate": {"formula": "Ga2AsP", "space_group": "P-4m2", "lattice_lengths_A": [3.912, 3.912, 5.561], "face": "(001)", "cells_in_the_ending": 2, "outer_planes_before_relaxing": "Ga, P₂ at 1.3 Å, Ga₂ at 2.7 Å", "on_the_relaxed_bare_face": "each element's outermost atom lies at a depth of 0.0 Å for Ga, 0.2 Å for P and 3.1 Å for As", "hse06_gap_eV": 1.76, "r2scan_rvv10_gap_without_spin_orbit_coupling_eV": 1.45, "spin_orbit_coupling_included": true, "bare_ionisation_energy_eV": 5.08, "bare_electron_affinity_eV": 3.32}, "film": {"formula": "CaO", "space_group": "Fm-3m", "lattice_lengths_A": [4.793, 4.793, 4.793], "face": "(100)", "cells_in_the_ending": 1, "outer_planes_before_relaxing": "CaO, CaO at 2.4 Å", "on_the_relaxed_bare_face": "each element's outermost atom lies at a depth of 0.0 Å for Ca and 0.0 Å for O", "note": "The lattice lengths are the unstrained crystal's, and the bare levels the strained film's.", "hse06_gap_eV": 5.31, "r2scan_rvv10_gap_without_spin_orbit_coupling_eV": 4.16, "spin_orbit_coupling_included": false, "bare_ionisation_energy_eV": 5.46, "bare_electron_affinity_eV": 0.14}, "fit": "5 cells of CaO(100) on 4 of Ga₂AsP(001), with [031] along [010], in 61.2 Å² and 144 atoms; the film is strained by +3.2% and +3.2% in the plane and −1.3% along its normal", "values": {"valence_offset_eV": -3.15, "conduction_offset_eV": 0.4, "work_of_separation_J_per_m2": 0.91, "shortest_distance_across_A": 1.94, "interface_dipole_eV": -2.78, "alignment": "straddling (type I), with the lower conduction edge in Ga₂AsP and the higher valence edge in Ga₂AsP"}, "standard_errors": {}, "definitions": {"valence_offset_eV": "The film's valence edge less the substrate's.", "conduction_offset_eV": "The film's conduction edge less the substrate's.", "work_of_separation_J_per_m2": "The energy to part the interface into two relaxed slabs, with the film still strained.", "shortest_distance_across_A": "The shortest distance between an atom of the substrate and one of the film.", "interface_dipole_eV": "How far joining raises the film's levels against the substrate's, from where a common vacuum level puts them."}, "search": ["the learned potential PET-MAD, with D3's dispersion, relaxed 32 placings of 2 pairs of endings, and has a work of separation of 0.94 J/m² for this one", "Ga₂AsP(001) is made neutral by a partly filled outer plane, and ends, before relaxing and in 2 cells of its face, in Ga, P₂ at 1.3 Å, Ga₂ at 2.7 Å", "CaO ends, before relaxing and in one cell of its face, in CaO, CaO at 2.4 Å", "Ga₂AsP's indices are on its ordered cell's axes, and its (001) is the (100) face of its parent zincblende"], "other_endings": ["in the same DFT with Ga₂AsP ending in Ga, As₂ at 1.4 Å, Ga₂ at 2.9 Å, which ranks 0.04 J/m² behind: valence offset −3.22 eV, conduction offset +0.33 eV, dipole −2.70 eV and work of separation 0.87 J/m², with a bare ionisation energy of 4.93 eV for Ga₂AsP and O–Ga nearest across (its joined cell's furthest atom, of Ga, moved 0.98 Å)"], "bonding": "shortest distance across 1.94 Å (O–Ga, the film's atom first); contacts within 1.17 times their covalent radii and 0.7 Å of both atoms' shortest: O–Ga 3.3 per nm² at 1.94 Å, Ca–P 6.5 per nm² at 2.91–3.22 Å", "structure": {"cell_A": [[0.0, 7.824, 0.0], [-7.824, 0.0, 0.0], [0.0, 0.0, 53.76]], "symbols": "Ga As As Ga Ga P P Ga Ga As As Ga Ga P P Ga Ga As As Ga Ga P P Ga Ga As As Ga Ga P P Ga Ga As As Ga Ga P P Ga Ga As As Ga Ga P P Ga Ga As As Ga Ga P P Ga Ga As As Ga Ga P P Ga Ca O Ca O Ca O Ca O Ca O Ca O Ca O Ca O Ca O Ca O Ca O Ca O Ca O Ca O Ca O Ca O Ca O Ca O Ca O Ca O Ca O Ca O Ca O Ca O Ca O Ca O Ca O Ca O Ca O Ca O Ca O Ca O Ca O Ca O Ca O Ca O Ca O Ca O Ca O Ca O", "substrate_atoms": 64, "positions_from_the_learned_potential_A": [[-1.96, 3.92, 7.34], [-0.32, 0.0, 7.46], [-7.5, 3.92, 7.46], [-7.82, 5.87, 8.99], [-0.0, 1.96, 8.99], [-5.87, 1.95, 10.36], [-5.87, 5.88, 10.36], [-5.87, 3.91, 11.69], [-1.96, 3.91, 11.69], [0.0, 0.0, 13.13], [0.0, 3.91, 13.13], [0.0, 5.87, 14.57], [0.0, 1.96, 14.57], [-5.87, 1.96, 15.91], [-5.87, 5.87, 15.91], [-5.87, 3.91, 17.25], [-1.96, 3.91, 17.25], [0.0, 0.0, 18.69], [0.0, 3.91, 18.69], [0.0, 5.87, 20.13], [0.0, 1.96, 20.13], [-5.87, 1.96, 21.47], [-5.87, 5.87, 21.47], [-5.9, 3.93, 22.82], [-1.92, 3.91, 22.82], [-7.82, 7.79, 24.31], [-7.82, 3.94, 24.31], [-0.0, 5.87, 25.85], [-7.82, 1.95, 25.71], [-5.79, 1.65, 26.97], [-5.75, 5.86, 27.17], [-5.26, 3.69, 27.79], [-5.87, 0.0, 7.34], [-4.23, 3.92, 7.46], [-3.59, 0.01, 7.46], [-3.91, 1.96, 8.99], [-3.91, 5.87, 8.99], [-1.96, 5.86, 10.36], [-1.95, 1.96, 10.36], [-1.96, 0.0, 11.69], [-5.87, 0.0, 11.69], [-3.91, 3.91, 13.13], [-3.91, 0.0, 13.13], [-3.91, 1.96, 14.57], [-3.91, 5.87, 14.57], [-1.96, 5.87, 15.91], [-1.96, 1.96, 15.91], [-1.96, 0.0, 17.25], [-5.87, 0.0, 17.25], [-3.91, 3.91, 18.69], [-3.91, 0.0, 18.69], [-3.91, 1.96, 20.13], [-3.91, 5.87, 20.13], [-1.96, 5.87, 21.47], [-1.96, 1.96, 21.47], [-1.93, 7.81, 22.82], [-5.9, 7.82, 22.82], [-3.91, 3.94, 24.17], [-3.91, 7.79, 24.17], [-3.91, 1.95, 25.53], [-3.91, 5.87, 25.65], [-2.08, 5.88, 27.17], [-2.03, 2.26, 26.97], [-2.56, 0.23, 27.79], [-3.13, 0.4, 46.42], [-5.48, 1.18, 46.4], [-5.47, 1.18, 44.1], [-3.13, 0.4, 44.09], [-3.13, 0.4, 41.74], [-5.48, 1.18, 41.74], [-5.48, 1.18, 39.37], [-3.13, 0.4, 39.37], [-3.13, 0.4, 37.0], [-5.48, 1.18, 37.0], [-5.48, 1.18, 34.64], [-3.13, 0.4, 34.64], [-3.13, 0.42, 32.26], [-5.42, 1.21, 32.22], [-5.66, 1.08, 29.83], [-3.07, 0.31, 29.64], [-7.82, 1.96, 46.42], [-2.35, 2.75, 46.4], [-2.34, 2.75, 44.1], [-0.0, 1.97, 44.09], [-7.82, 1.97, 41.74], [-2.35, 2.75, 41.74], [-2.35, 2.75, 39.37], [-7.82, 1.97, 39.37], [-7.82, 1.97, 37.0], [-2.35, 2.75, 37.0], [-2.35, 2.75, 34.64], [-7.82, 1.97, 34.64], [-7.82, 1.96, 32.3], [-2.41, 2.72, 32.23], [-2.17, 2.85, 29.82], [-0.0, 1.97, 30.06], [-1.56, 5.09, 46.42], [-3.91, 5.88, 46.4], [-3.91, 5.88, 44.1], [-1.57, 5.1, 44.09], [-1.56, 5.1, 41.74], [-3.91, 5.88, 41.74], [-3.91, 5.88, 39.37], [-1.56, 5.1, 39.37], [-1.56, 5.1, 37.0], [-3.91, 5.88, 37.0], [-3.91, 5.88, 34.64], [-1.56, 5.1, 34.64], [-1.61, 5.1, 32.34], [-3.91, 5.88, 32.22], [-3.9, 5.87, 29.81], [-1.51, 5.06, 30.15], [-6.26, 6.66, 46.42], [-0.78, 7.44, 46.4], [-0.78, 7.44, 44.1], [-6.26, 6.66, 44.09], [-6.26, 6.66, 41.74], [-0.78, 7.44, 41.74], [-0.78, 7.44, 39.37], [-6.26, 6.66, 39.37], [-6.26, 6.66, 37.0], [-0.78, 7.44, 37.0], [-0.78, 7.44, 34.64], [-6.26, 6.66, 34.64], [-6.21, 6.65, 32.34], [-0.84, 7.46, 32.29], [-0.67, 7.35, 30.01], [-6.32, 6.69, 30.14], [-4.69, 3.53, 46.42], [-7.04, 4.31, 46.4], [-7.04, 4.31, 44.1], [-4.7, 3.53, 44.09], [-4.69, 3.53, 41.74], [-7.04, 4.31, 41.74], [-7.04, 4.31, 39.37], [-4.69, 3.53, 39.37], [-4.69, 3.53, 37.0], [-7.04, 4.31, 37.0], [-7.04, 4.31, 34.64], [-4.69, 3.53, 34.64], [-4.69, 3.51, 32.26], [-6.99, 4.29, 32.29], [-7.15, 4.41, 30.01], [-4.74, 3.61, 29.64]], "relaxed_positions_A": [[-1.96, 3.92, 7.34], [-0.32, 0.0, 7.46], [-7.5, 3.92, 7.46], [-7.82, 5.87, 8.99], [-0.0, 1.96, 8.99], [-5.87, 1.95, 10.36], [-5.87, 5.88, 10.36], [-5.87, 3.91, 11.69], [-1.96, 3.91, 11.69], [0.0, 0.0, 13.13], [0.0, 3.91, 13.13], [0.0, 5.87, 14.57], [0.0, 1.96, 14.57], [-5.87, 1.96, 15.91], [-5.87, 5.87, 15.91], [-5.87, 3.91, 17.25], [-1.96, 3.91, 17.25], [0.0, 0.0, 18.69], [0.0, 3.91, 18.69], [0.0, 5.87, 20.13], [0.0, 1.96, 20.13], [-5.87, 1.96, 21.47], [-5.87, 5.87, 21.47], [-5.9, 3.92, 22.82], [-1.92, 3.91, 22.82], [-7.83, 7.79, 24.33], [-7.82, 3.95, 24.33], [-0.0, 5.87, 25.88], [-7.82, 1.96, 25.73], [-5.79, 1.66, 27.0], [-5.74, 5.88, 27.19], [-5.21, 3.7, 27.82], [-5.87, 0.0, 7.34], [-4.23, 3.92, 7.46], [-3.59, 0.01, 7.46], [-3.91, 1.96, 8.99], [-3.91, 5.87, 8.99], [-1.96, 5.86, 10.36], [-1.95, 1.96, 10.36], [-1.96, 0.0, 11.69], [-5.87, 0.0, 11.69], [-3.91, 3.91, 13.13], [-3.91, 0.0, 13.13], [-3.91, 1.96, 14.57], [-3.91, 5.87, 14.57], [-1.96, 5.87, 15.91], [-1.96, 1.96, 15.91], [-1.96, 0.0, 17.25], [-5.87, 0.0, 17.25], [-3.91, 3.91, 18.69], [-3.91, 0.0, 18.69], [-3.91, 1.96, 20.13], [-3.91, 5.87, 20.13], [-1.96, 5.87, 21.47], [-1.96, 1.96, 21.47], [-1.93, 7.81, 22.82], [-5.9, 7.82, 22.82], [-3.91, 3.94, 24.18], [-3.92, 7.8, 24.18], [-3.91, 1.96, 25.54], [-3.91, 5.87, 25.66], [-2.09, 5.86, 27.19], [-2.04, 2.25, 27.0], [-2.61, 0.21, 27.82], [-3.13, 0.39, 46.44], [-5.48, 1.18, 46.42], [-5.47, 1.18, 44.12], [-3.13, 0.4, 44.11], [-3.13, 0.4, 41.76], [-5.48, 1.18, 41.76], [-5.48, 1.18, 39.39], [-3.13, 0.4, 39.39], [-3.13, 0.4, 37.03], [-5.48, 1.18, 37.03], [-5.48, 1.18, 34.66], [-3.13, 0.4, 34.66], [-3.13, 0.42, 32.27], [-5.42, 1.21, 32.26], [-5.64, 1.09, 29.85], [-3.1, 0.32, 29.69], [-7.82, 1.96, 46.44], [-2.35, 2.74, 46.42], [-2.34, 2.74, 44.12], [-0.0, 1.96, 44.11], [-7.82, 1.96, 41.76], [-2.35, 2.74, 41.76], [-2.35, 2.74, 39.39], [-7.82, 1.96, 39.39], [-7.82, 1.96, 37.03], [-2.35, 2.74, 37.03], [-2.35, 2.74, 34.66], [-7.82, 1.96, 34.66], [-7.82, 1.96, 32.32], [-2.4, 2.72, 32.26], [-2.18, 2.84, 29.85], [0.0, 1.96, 30.08], [-1.56, 5.09, 46.44], [-3.91, 5.87, 46.42], [-3.91, 5.87, 44.12], [-1.57, 5.09, 44.11], [-1.56, 5.09, 41.76], [-3.91, 5.87, 41.76], [-3.91, 5.87, 39.39], [-1.56, 5.09, 39.39], [-1.56, 5.09, 37.03], [-3.91, 5.87, 37.03], [-3.91, 5.87, 34.66], [-1.56, 5.09, 34.66], [-1.61, 5.1, 32.36], [-3.91, 5.87, 32.26], [-3.91, 5.87, 29.85], [-1.5, 5.06, 30.17], [-6.26, 6.65, 46.44], [-0.78, 7.44, 46.42], [-0.78, 7.44, 44.12], [-6.26, 6.66, 44.11], [-6.26, 6.66, 41.76], [-0.78, 7.44, 41.76], [-0.78, 7.44, 39.39], [-6.26, 6.66, 39.39], [-6.26, 6.66, 37.03], [-0.78, 7.44, 37.03], [-0.78, 7.44, 34.66], [-6.26, 6.66, 34.66], [-6.22, 6.65, 32.36], [-0.83, 7.46, 32.32], [-0.67, 7.35, 30.02], [-6.33, 6.69, 30.17], [-4.69, 3.52, 46.44], [-7.04, 4.31, 46.42], [-7.04, 4.31, 44.12], [-4.7, 3.53, 44.11], [-4.69, 3.53, 41.76], [-7.04, 4.31, 41.76], [-7.04, 4.31, 39.39], [-4.69, 3.53, 39.39], [-4.69, 3.53, 37.03], [-7.04, 4.31, 37.03], [-7.04, 4.31, 34.66], [-4.69, 3.53, 34.66], [-4.69, 3.51, 32.27], [-6.99, 4.29, 32.32], [-7.15, 4.4, 30.02], [-4.72, 3.6, 29.69]], "largest_force_eV_per_A": 0.048}, "notes_on_the_results": {"known_limit": "Our DFT code often warns that a k-mesh, which is shifted off Γ, lacks the crystal's symmetry. For 107 bulk crystals with that warning, the HSE06 gaps were within 0.1 eV of VASP's. Its effect on the slabs is untested. ", "warnings": ["Ga₂AsP's bare levels, and so the dipole, are those of its partly filled plane, and may be far from a real surface's. So may the line-up, where the crystals hardly bond."]}, "run_times": ["structure search with the learned potential PET-MAD and D3 (144 atoms): 181 s on 16 vCPUs (AMD EPYC).", "r²SCAN+rVV10 potentials and edges of a bulk crystal in our DFT code, 2 runs (2 to 4 atoms): 4 to 7 s each on 16 vCPUs (AMD EPYC, Intel Xeon).", "HSE06 band edges of a bulk crystal in our DFT code, 2 runs (2 to 4 atoms): 6 to 9 s each on 16 vCPUs (AMD EPYC).", "r²SCAN+rVV10 relaxation of a slab in our DFT code, 5 runs (64 to 144 atoms): 27 to 459 s each on 16 vCPUs (AMD EPYC, Intel Xeon).", "r²SCAN+rVV10 single point of a slab in our DFT code, 5 runs (64 to 144 atoms): 28 to 535 s each on 16 vCPUs (AMD EPYC, Intel Xeon)."]}